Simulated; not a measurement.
{"title": "Ordered monolayers of R–Si(OH)₃ (R = octadecyl) on hydroxylated rutile SnO₂(110), with 4.7 terminal OH and 4.7 bridging OH per nm²", "method": "Plane-wave PAW DFT in VASP 6.6.1, at 0 K with no vibrations. rev-vdW-DF2 relaxed the structures, and r²SCAN+rVV10, optB88-vdW and BEEF-vdW are single points on those. The three vdW-DFs use VASP's recommended PAW datasets at 500 eV, and r²SCAN+rVV10 harder ones at 600 eV. The single points have real-space projectors, a dipole correction and on a metal a finer mesh of k-points than the relaxations. Smearing is Gaussian, of 0.15 eV on a metal and otherwise 0.03, and energies are extrapolated to none. At each density, rigid molecules with extended chains were packed from random starts, the learned potential PET-MAD-S with D3 relaxed and varied the best of those, and DFT relaxed the lowest few. The free molecule is the lowest of up to four conformers, with its chain extended.", "known_errors": "This kind of calculation missed our marks against measured monolayers, each of which was compared at its measured density, or else at the one with the lowest energy per molecule. For 33 layers the change of work function was off by 0.5 to 0.6 eV (69 to 87%, by the functional), mostly too negative, which is about as poor as guessing one value. Only 8 of those were measured from a clean face, and there rev-vdW-DF2 was off by 0.4 eV (56%). The tilts of 22 were off by 23° (109%), mostly too large. The thicknesses of 13 were off by 18%, and the densities of 18 by 19%, both mostly too small. The energies are unchecked. A second, harder search of 55 random layers found a packing over 0.1 eV lower for 3 of them, by up to 0.3 eV (16%). It moved their changes of work function, which depend strongly on the packing, by about 0.14 eV (12%) on average, and by up to 1.6 eV. Finer k-points moved 16 layers' energies by at most 0.02 eV (0.3% on average). The layer is a perfect crystal with at most three molecules in its cell, on a flat face. So small a cell can space the heads unevenly, which overstates a layer's crowding. A real layer has disordered chains, domains and pinholes, and may rebuild the face, as thiolates do on Cu, Ag and Au by binding adatoms. The search started from the stated form of the head, with acidic protons free to move, so another form may be lower. No barrier to forming the layer, or to its falling apart, was calculated. The energies leave out the entropy that a gas loses on binding, and any solvent, so they don't by themselves say which density forms. Its silanols aren't condensed with each other, as a real silane layer's partly are.", "face": {"name": "hydroxylated rutile SnO₂(110), with 4.7 terminal OH and 4.7 bridging OH per nm²", "made": "The slab was cut from the bulk crystal, with 4 trilayers, of which the lowest 2 are held. Water was split on it, at places that were sought with the learned potential PET-MAD and ranked in r²SCAN+rVV10. Its back has the same ending, which is held too. It keeps the lattice constants of r²SCAN+rVV10, and was relaxed again in each layer's own cell.", "caveat": "Binding on this face changes with the number of layers. On the bare slab, split water is bound about 0.1 eV (6%) more weakly than with five or six."}, "molecule": {"formula": "C₁₈H₄₀O₃Si", "smiles": "O[Si](O)(O)CCCCCCCCCCCCCCCCCC", "R": "octadecyl"}, "equation": "O–H* + R–Si(OH)₃ → O–Si(OH)₂R* + H₂O", "notation": "* marks what is on the face, and a negative energy is downhill from the clean face and the gas. A tilt is from the face's normal, and the thickness runs from the clean face's highest atom to each molecule's highest, both other than H, and is averaged over the cell's molecules. The change of work function is that of the vacuum level over the face, against that under the slab. It leaves out band bending.", "layers": [{"molecules_per_nm²": 4.66, "area_per_molecule_Å²": 21.5, "molecules_in_the_cell": 2, "k_points": "3×3", "energy_of_the_equation_per_molecule_eV": {"rev-vdW-DF2": -1.64, "r²SCAN+rVV10": -1.74, "optB88-vdW": -2.39, "BEEF-vdW": -0.95}, "energy_per_area_in_rev-vdW-DF2_eV_per_nm²": -7.7, "change_of_work_function_eV": {"rev-vdW-DF2": 0.06, "r²SCAN+rVV10": 0.12, "optB88-vdW": 0.06, "BEEF-vdW": 0.08}, "tilt_of_each_tail_degrees": [37, 37], "thickness_Å": 20.6, "gauche_bonds_within_the_cell's_tails": 0, "each_molecule's_bonds_to_the_face_Å": ["Si–O 1.67", "Si–O 1.64"], "packings_relaxed_with_the_potential": 80, "DFT's_other_packings_above_it_eV_per_molecule": [0.03, 0.18]}, {"molecules_per_nm²": 3.11, "area_per_molecule_Å²": 32.2, "molecules_in_the_cell": 2, "k_points": "2×3", "energy_of_the_equation_per_molecule_eV": {"rev-vdW-DF2": -1.83, "r²SCAN+rVV10": -1.97, "optB88-vdW": -2.58, "BEEF-vdW": -1.21}, "energy_per_area_in_rev-vdW-DF2_eV_per_nm²": -5.7, "change_of_work_function_eV": {"rev-vdW-DF2": 0.34, "r²SCAN+rVV10": 0.38, "optB88-vdW": 0.34, "BEEF-vdW": 0.33}, "tilt_of_each_tail_degrees": [57, 58], "thickness_Å": 14.1, "gauche_bonds_within_the_cell's_tails": 0, "each_molecule's_bonds_to_the_face_Å": ["Si–O 1.73", "Si–O 1.66"], "packings_relaxed_with_the_potential": 80, "DFT's_other_packings_above_it_eV_per_molecule": [0.02, 0.05]}], "between_the_densities": {"molecules_per_nm²_with_the_lowest_energy_per_molecule": {"rev-vdW-DF2": 3.11, "r²SCAN+rVV10": 3.11, "optB88-vdW": 3.11, "BEEF-vdW": 3.11}, "one_density_is_within_0.05_eV_of_the_lowest_in_every_method": true, "energy_of_each_added_molecule_eV": {"from 3.11 to 4.66 per nm²": {"rev-vdW-DF2": -1.3, "r²SCAN+rVV10": -1.3, "optB88-vdW": -2.0, "BEEF-vdW": -0.4}}, "note": "An added molecule's energy is a small difference between two layers, which magnifies their errors several times."}, "structure_of_one_layer": {"molecules_per_nm²": 4.66, "cell_Å": [[5.242, 3.666, 0.0], [-3.845, 5.499, 0.0], [0.0, 0.0, 60.0]], "atoms_Å": ["O -0.92 6.79 1.44 held", "H -0.40 7.47 1.00 held", "O 3.25 6.51 2.10 held", "H 2.72 7.25 1.69 held", "O 3.20 3.79 3.24 held", "Sn -0.59 3.63 3.46 held", "Sn -1.19 7.28 3.39 held", "O -1.75 5.30 3.63 held", "O 0.80 4.44 4.74 held", "O 2.57 1.90 5.45 held", "Sn 0.71 4.57 6.80 held", "O -1.35 4.72 6.71 held", "O 2.76 4.42 6.85 held", "Sn -2.53 6.41 6.74 held", "O -3.81 5.45 8.05 held", "O -1.98 2.82 8.89", "Sn 1.99 5.52 10.24", "O 3.18 3.84 10.09", "O 0.81 7.21 10.26", "Sn -0.01 0.02 10.11", "O -1.89 2.72 11.56", "O -0.05 0.16 12.18", "O -1.39 4.81 13.48", "Sn -2.00 2.84 13.68", "Sn 3.90 2.81 13.39", "O 0.06 2.64 13.78", "O -3.87 5.44 14.84", "H -3.37 4.62 15.23", "O -2.59 3.35 15.63", "O 1.70 8.63 1.44 held", "H -3.02 5.64 1.00 held", "O 0.63 4.68 2.10 held", "H 0.10 5.42 1.69 held", "O 0.58 1.95 3.24 held", "Sn 2.03 5.46 3.46 held", "Sn 1.43 9.11 3.39 held", "O 0.87 7.13 3.63 held", "O 3.42 6.27 4.74 held", "O -0.05 0.07 5.45 held", "Sn -1.91 2.74 6.80 held", "O 1.27 6.56 6.71 held", "O 0.14 2.59 6.85 held", "Sn 0.09 8.24 6.74 held", "O -1.19 7.28 8.05 held", "O 0.66 4.65 8.89", "Sn -0.62 3.68 10.22", "O 0.55 2.00 10.03", "O -1.80 5.37 10.22", "Sn 2.60 1.86 10.11", "O 0.73 4.51 11.56", "O 2.47 1.98 12.19", "O 1.21 6.60 13.34", "Sn 0.66 4.65 13.70", "Sn 1.26 0.99 13.56", "O 2.74 4.49 13.77", "O -1.04 7.21 14.77", "H -1.07 7.79 15.60", "O 0.61 4.63 15.78", "Si 2.92 7.44 17.22", "O 3.65 8.96 17.15", "O 3.78 6.24 17.92", "C 1.49 7.80 18.37", "C 1.99 8.24 19.78", "C 2.45 7.09 20.68", "C 3.14 7.54 21.97", "C 3.66 6.36 22.79", "C 4.42 6.73 24.07", "C 4.93 5.52 24.84", "C 5.71 5.86 26.11", "C 6.22 4.63 26.87", "C 7.01 4.97 28.13", "C 7.51 3.75 28.89", "C 8.30 4.09 30.16", "C 8.80 2.86 30.92", "C 9.59 3.21 32.19", "C 10.07 1.98 32.95", "C 10.86 2.30 34.22", "C 11.36 1.04 34.95", "C 12.13 1.34 36.23", "H 4.46 8.97 16.57", "H 4.62 5.90 17.49", "H 0.90 8.62 17.93", "H 0.79 6.95 18.45", "H 1.18 8.79 20.28", "H 2.82 8.96 19.66", "H 3.16 6.45 20.12", "H 1.59 6.45 20.93", "H 3.99 8.21 21.72", "H 2.45 8.15 22.59", "H 4.33 5.74 22.15", "H 2.81 5.69 23.06", "H 3.76 7.34 24.72", "H 5.28 7.39 23.81", "H 4.07 4.87 25.10", "H 5.58 4.91 24.18", "H 6.57 6.51 25.85", "H 5.07 6.47 26.78", "H 6.85 4.02 26.20", "H 5.36 3.99 27.14", "H 6.38 5.59 28.81", "H 7.87 5.62 27.87", "H 6.65 3.10 29.16", "H 8.15 3.13 28.22", "H 9.16 4.73 29.89", "H 7.67 4.71 30.83", "H 9.43 2.25 30.25", "H 7.94 2.23 31.19", "H 8.96 3.83 32.85", "H 10.46 3.84 31.92", "H 9.21 1.34 33.21", "H 10.71 1.36 32.28", "H 11.72 2.94 33.97", "H 10.23 2.89 34.91", "H 10.49 0.40 35.18", "H 11.99 0.46 34.26", "H 11.49 1.88 36.96", "H 12.48 0.42 36.72", "H 13.01 1.98 36.03", "Si 1.32 3.69 16.92", "O 2.95 3.48 16.61", "O 0.80 2.11 16.74", "C 1.16 4.21 18.70", "C 1.50 2.99 19.59", "C 1.97 3.38 20.99", "C 2.40 2.17 21.81", "C 3.11 2.54 23.11", "C 3.62 1.32 23.88", "C 4.39 1.68 25.15", "C 4.91 0.46 25.91", "C 5.70 0.81 27.17", "C 6.20 -0.42 27.93", "C 6.99 -0.08 29.19", "C 7.49 -1.31 29.95", "C 8.27 -0.96 31.21", "C 8.76 -2.19 31.98", "C 9.55 -1.84 33.24", "C 10.04 -3.05 34.03", "C 10.86 -2.69 35.27", "C 11.34 -3.91 36.05", "H 3.51 4.23 16.33", "H 1.35 1.32 17.01", "H 1.92 4.99 18.86", "H 0.18 4.63 18.96", "H 2.31 2.39 19.13", "H 0.62 2.32 19.66", "H 1.17 3.94 21.52", "H 2.82 4.08 20.90", "H 1.53 1.52 22.02", "H 3.09 1.55 21.20", "H 2.43 3.13 23.76", "H 3.96 3.20 22.89", "H 4.27 0.72 23.22", "H 2.76 0.66 24.15", "H 5.24 2.34 24.88", "H 3.75 2.29 25.82", "H 4.05 -0.19 26.18", "H 5.54 -0.15 25.24", "H 5.06 1.42 27.84", "H 6.56 1.46 26.90", "H 6.83 -1.03 27.25", "H 5.34 -1.06 28.19", "H 7.85 0.57 28.92", "H 6.36 0.54 29.86", "H 6.62 -1.95 30.21", "H 8.12 -1.92 29.27", "H 7.64 -0.35 31.88", "H 9.14 -0.33 30.94", "H 9.40 -2.81 31.32", "H 7.90 -2.83 32.25", "H 10.42 -1.21 32.97", "H 8.92 -1.21 33.90", "H 9.17 -3.67 34.33", "H 10.65 -3.70 33.37", "H 11.72 -2.08 34.96", "H 10.25 -2.05 35.93", "H 11.96 -4.57 35.41", "H 11.95 -3.63 36.92", "H 10.49 -4.51 36.41"]}, "run_times": ["rev-vdW-DF2 relaxation of a molecule in VASP, with the learned potential PET-MAD-S choosing the steps, 2 runs (62 atoms): 624 to 1,097 s each on 32 vCPUs (AMD EPYC, Intel Xeon).", "single points of a molecule in VASP, in rev-vdW-DF2, optB88-vdW, BEEF-vdW (62 atoms): 635 s on 32 vCPUs (AMD EPYC).", "single points of a molecule in VASP, in r²SCAN+rVV10 (62 atoms): 420 s on 32 vCPUs (AMD EPYC).", "rev-vdW-DF2 relaxation of a molecule in VASP, with the learned potential PET-MAD-S choosing the steps (3 atoms): 206 s on 8 vCPUs (AMD EPYC).", "single points of a molecule in VASP, in rev-vdW-DF2, optB88-vdW, BEEF-vdW (3 atoms): 410 s on 8 vCPUs (AMD EPYC).", "single points of a molecule in VASP, in r²SCAN+rVV10 (3 atoms): 295 s on 8 vCPUs (AMD EPYC).", "search over packings with the learned potential PET-MAD-S and D3, 2 runs (178 to 208 atoms): 1,494 to 1,992 s each on 32 vCPUs (AMD EPYC).", "rev-vdW-DF2 relaxation in VASP, with the learned potential PET-MAD-S choosing the steps, 12 runs (60 to 208 atoms): 502 to 3,022 s each on 32 vCPUs (AMD EPYC, Intel Xeon).", "single points in VASP, in rev-vdW-DF2, optB88-vdW, BEEF-vdW, 4 runs (60 to 208 atoms): 1,531 to 2,431 s each on 32 vCPUs (AMD EPYC).", "single points in VASP, in r²SCAN+rVV10, 4 runs (60 to 208 atoms): 2,031 to 6,465 s each on 32 vCPUs (AMD EPYC, Intel Xeon).", "single points in VASP, in rev-vdW-DF2, with spin, 2 runs (178 to 208 atoms): 1,414 to 2,274 s each on 32 vCPUs (AMD EPYC)."]}